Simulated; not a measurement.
{"formula": "SrAg", "space_group": "Cmcm", "property": "Bader charges", "method": {"name": "r²SCAN, with Bader's analysis of the density", "program": "our DFT code", "known_error": "In our tests on over 100 crystals, our DFT code's and VASP's mean charges of an element differed by 0.01 e in the median, and by about 0.3 e at most, in perchlorates, where our DFT code's match a calculation with all the electrons."}, "notes": ["A Bader charge is not an oxidation state: in a salt it's usually smaller, and in an alloy it also counts how the atoms share the space.", "Our own script averages the atoms' charges, and gives any maximum of the density on a bond between two like atoms of a non-metal or metalloid to those atoms.", "Electrons between the atoms, as in an electride, count as an atom's unless the density has a maximum there."], "structure": {"cell": {"a": 4.459, "b": 11.905, "c": 4.769}, "sites": [["Sr", "4c", 0, 0.1399, 0.25], ["Ag", "4c", 0, 0.4317, 0.25]], "relaxed_in": "r²SCAN", "starting_structure": "a guess, made by putting other elements into another crystal's structure, and relaxing or resizing it with learned potentials"}, "values": {"mean_charges_e": {"Sr": 1.29, "Ag": -1.29}, "mean_basin_volumes_Å3": {"Sr": 23.5, "Ag": 39.8}}, "ground_state": {"method": "r²SCAN", "program": "our DFT code", "energy_above_hull_meV_per_atom": 0, "magnetic_order": "none"}, "run_times": {"this_property": ["Our DFT code, r²SCAN single point with Bader charges (4 atoms, 1,600 k-points): 25 s on 4 vCPUs (AMD EPYC)."]}}